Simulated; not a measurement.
{"series": "Adsorption of compounds of Al on hydroxylated monoclinic HfO₂(-111), with 2.3 terminal OH and 2.3 bridging OH per nm², beyond DFT", "what_changes": "the ligands", "about": "These values are gathered from the members' own records, and the series may have further members that aren't given here. A pair of members is compared in the methods that have both. The methods disagree on it if two put it in opposite orders, each by more than any stated margin, and it's otherwise too close to tell if one is within that margin. Signs are counted likewise. A percentage is null where the mean size is within the margin. Agreement between methods doesn't show that they're right.", "quantities": [{"quantity": "adsorption energy, in eV", "methods_and_checks": ["Plane-wave PAW DFT, with one adsorbate in a periodic slab's cell. A learned potential proposed the poses, r²SCAN+rVV10 relaxed the best, and the other functionals took its lowest structure, which they relaxed again on metals and left as it was elsewhere, so another form may be lower in them. Each value is for the lowest structure found in which the adsorbate stays whole, counted from the clean slab and the free adsorbate, and is negative for binding. A member that reacted in every start, or in effect in its lowest structure, is missing. Reactions weren't searched for and no barrier was calculated, so a member with no remark on a lower product may be only metastable too. Members can also differ in their cell, as each one's coverage shows, and unlike surfaces in their slab's thickness and in how fully they're ended. The methods beyond DFT are single points on r²SCAN+rVV10's structures. The RPA takes the whole slab and PBEsol's orbitals, and rSE adds renormalised single excitations. A CCSD(T)-corrected value is RPA+rSE's on the slab, or failing that r²SCAN+rVV10's, plus CCSD(T)'s difference from it on a capped cluster."], "members": [{"member": "AlCl3", "note": "0.8 per nm²; Cl bonded to the surface's Hf at 2.62 Å; counted from the monomer, though its vapour can be largely dimers; in r²SCAN+rVV10 its class is unchecked against measurements; in RPA+rSE its class is unchecked against measurements", "RPA+rSE": -3.18, "RPA": -3.14, "r²SCAN+rVV10": -3.42, "rev-vdW-DF2": -2.95, "RPBE-D3": -2.66, "HSE06-D3": -3.66, "ωB97M-V": -3.44}, {"member": "AlMe2Cl", "note": "0.8 per nm²; Cl bonded to the surface's Hf at 2.68 Å; counted from the monomer, though its vapour can be largely dimers; in r²SCAN+rVV10 its class is unchecked against measurements; in RPA+rSE its class is unchecked against measurements", "RPA+rSE": -2.33, "RPA": -2.19, "r²SCAN+rVV10": -2.45, "rev-vdW-DF2": -2.07, "RPBE-D3": -1.95, "HSE06-D3": -2.59, "ωB97M-V": -2.46}, {"member": "AlMe3", "note": "0.8 per nm²; C bonded to the surface's Hf at 2.42 Å; counted from the monomer, though its vapour can be largely dimers; in r²SCAN+rVV10 its class is unchecked against measurements; in RPA+rSE its class is unchecked against measurements", "RPA+rSE": -1.99, "RPA": -1.83, "r²SCAN+rVV10": -2.17, "rev-vdW-DF2": -1.65, "RPBE-D3": -1.48, "HSE06-D3": -2.23, "ωB97M-V": -2.16}], "agreement": {"margin": 0.05, "all methods": {"on_each_member's_sign": {"agree": 3, "disagree": 0}, "on_each_pair's_order": {"agree": 3, "disagree": 0}}, "RPA against RPA+rSE": {"on_each_member's_sign": {"agree": 3, "disagree": 0}, "on_each_pair's_order": {"agree": 3, "disagree": 0}, "mean_difference": 0.113, "mean_absolute_difference_as_percent_of_the_mean_size": 4.5, "mean_absolute_difference_in_changes_between_members_as_percent_of_their_mean_size": 10.1}, "r²SCAN+rVV10 against RPA+rSE": {"on_each_member's_sign": {"agree": 3, "disagree": 0}, "on_each_pair's_order": {"agree": 3, "disagree": 0}, "mean_difference": -0.18, "mean_absolute_difference_as_percent_of_the_mean_size": 7.2, "mean_absolute_difference_in_changes_between_members_as_percent_of_their_mean_size": 10.1}, "rev-vdW-DF2 against RPA+rSE": {"on_each_member's_sign": {"agree": 3, "disagree": 0}, "on_each_pair's_order": {"agree": 3, "disagree": 0}, "mean_difference": 0.277, "mean_absolute_difference_as_percent_of_the_mean_size": 11.1, "mean_absolute_difference_in_changes_between_members_as_percent_of_their_mean_size": 9.2}, "RPBE-D3 against RPA+rSE": {"on_each_member's_sign": {"agree": 3, "disagree": 0}, "on_each_pair's_order": {"agree": 3, "disagree": 0}, "mean_difference": 0.47, "mean_absolute_difference_as_percent_of_the_mean_size": 18.8, "mean_absolute_difference_in_changes_between_members_as_percent_of_their_mean_size": 11.8}, "HSE06-D3 against RPA+rSE": {"on_each_member's_sign": {"agree": 3, "disagree": 0}, "on_each_pair's_order": {"agree": 3, "disagree": 0}, "mean_difference": -0.327, "mean_absolute_difference_as_percent_of_the_mean_size": 13.1, "mean_absolute_difference_in_changes_between_members_as_percent_of_their_mean_size": 20.2}, "ωB97M-V against RPA+rSE": {"on_each_member's_sign": {"agree": 3, "disagree": 0}, "on_each_pair's_order": {"agree": 3, "disagree": 0}, "mean_difference": -0.187, "mean_absolute_difference_as_percent_of_the_mean_size": 7.5, "mean_absolute_difference_in_changes_between_members_as_percent_of_their_mean_size": 10.9}}}]}